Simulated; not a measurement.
{"material": "Pnnm OsP₂(001) on P-3m1 Cs₂PtC₂(10-10)", "family": "junctions of semiconductors and insulators", "design": {"substrate": "Cs2PtC2", "film": "OsP2", "fit": 1}, "method": "One abrupt interface between two stoichiometric slabs in vacuum, at 0 K, with the film strained to the substrate. Indices are on the axes of each space group's standard setting. Each crystal was relaxed beforehand in r²SCAN+rVV10 in VASP. The learned potential PET-MAD ranked its faces and endings, and with D3 chose the arrangement, and but for magnetic metals and some other magnets set the film's thinning and inner displacements and each slab's far face, which DFT holds as they are. r²SCAN+rVV10 in our DFT code (PAW, 480 eV, dipole correction) relaxed up to 6 Å on each side of the interface, and the same atoms of each slab alone, for up to three pairs of endings. The values are those of the pair with the highest work of separation less the cost of its two cuts, which is the potential's less what the bare slabs gain in DFT. Band edges are those of the unstrained bulk crystals in HSE06, plus any spin–orbit shift from r²SCAN in VASP, lined up by the atoms' potentials in each slab's middle, and followed to the interface along any field there.", "check_against_measurements": {"summary": "The valence offsets were compared with published measurements on 103 pairs, whatever face was measured, and the conduction offsets on 40, many of them derived from measured gaps. They were 0.91 and 0.93 eV off (root mean square). Half of the valence offsets were within 0.38 eV, but 19 missed by over 1 eV, and the worst by 3.9 eV. Sorted afterwards, those with a face that is said to be made neutral by a partly filled plane, or with a warning of a field, did no better than predicting no change, and those with a gap of over 6 eV were about 1.2 eV off. The work and the dipole are unchecked. About a fifth of the library was added after this comparison: most of its magnets, ordered alloys and semimetals, every crystal of over 24 atoms, and those with Pr, Nd or a noble gas.", "properties": {"valence offset": {"bar": "missed, with a mean error in a change of 0.92 eV, against a bar of 0.35 and 1.76 for predicting no change", "least_change_taken_as_resolved": "0.95 eV"}, "conduction offset": {"bar": "missed, with a mean error in a change of 0.70 eV, against a bar of 0.35 and 1.42 for predicting no change", "least_change_taken_as_resolved": "0.95 eV"}}}, "warnings": ["Nothing tests how far the two crystals would react in time, or whether this interface could be grown. Other faces, endings or oxygen contents can give very different values."], "caution": "Some of these results are doubtful; see the notes after them.", "substrate": {"formula": "Cs2PtC2", "space_group": "P-3m1", "lattice_lengths_A": [5.638, 5.638, 5.199], "face": "(10-10)", "cells_in_the_ending": 1, "outer_planes_before_relaxing": "Cs, PtC₂ at 1.6 Å", "on_the_relaxed_bare_face": "each element's outermost atom lies at a depth of 0.0 Å for Cs, 1.5 Å for C and 1.5 Å for Pt", "hse06_gap_eV": 1.51, "r2scan_rvv10_gap_without_spin_orbit_coupling_eV": 1.31, "spin_orbit_coupling_included": true, "bare_ionisation_energy_eV": 1.85, "bare_electron_affinity_eV": 0.34}, "film": {"formula": "OsP2", "space_group": "Pnnm", "lattice_lengths_A": [5.088, 5.895, 2.931], "face": "(001)", "cells_in_the_ending": 1, "outer_planes_before_relaxing": "OsP₂, OsP₂ at 1.5 Å, OsP₂ at 2.9 Å", "on_the_relaxed_bare_face": "each element's outermost atom lies at a depth of 0.0 Å for P and 0.0 Å for Os", "note": "The lattice lengths are the unstrained crystal's, and the bare levels the strained film's.", "hse06_gap_eV": 1.38, "r2scan_rvv10_gap_without_spin_orbit_coupling_eV": 0.92, "spin_orbit_coupling_included": true, "bare_ionisation_energy_eV": 5.57, "bare_electron_affinity_eV": 4.19}, "fit": "1 cell of OsP₂(001) on 1 of Cs₂PtC₂(10-10), with [100] along [0001], in 29.3 Å² and 73 atoms; the film is strained by +2.2% and −4.3% in the plane and −0.4% along its normal", "values": {"valence_offset_eV": -0.94, "conduction_offset_eV": -1.07, "work_of_separation_J_per_m2": 0.51, "shortest_distance_across_A": 3.61, "interface_dipole_eV": 2.78, "alignment": "staggered (type II), with the lower conduction edge in OsP₂ and the higher valence edge in Cs₂PtC₂"}, "standard_errors": {}, "definitions": {"valence_offset_eV": "The film's valence edge less the substrate's.", "conduction_offset_eV": "The film's conduction edge less the substrate's.", "work_of_separation_J_per_m2": "The energy to part the interface into two relaxed slabs, with the film still strained.", "shortest_distance_across_A": "The shortest distance between an atom of the substrate and one of the film.", "interface_dipole_eV": "How far joining raises the film's levels against the substrate's, from where a common vacuum level puts them."}, "search": ["the learned potential PET-MAD, with D3's dispersion, relaxed 32 placings, and has a work of separation of 0.62 J/m² for this one", "Cs₂PtC₂ ends, before relaxing and in one cell of its face, in Cs, PtC₂ at 1.6 Å", "OsP₂ ends, before relaxing and in one cell of its face, in OsP₂, OsP₂ at 1.5 Å, OsP₂ at 2.9 Å"], "other_endings": [], "bonding": "shortest distance across 3.61 Å (P–Cs, the film's atom first); contacts within 1.17 times their covalent radii and 0.7 Å of both atoms' shortest: P–Cs 13.6 per nm² at 3.61–4.06 Å, Os–Cs 6.8 per nm² at 3.63–4.25 Å", "structure": {"cell_A": [[5.199, 0.0, 0.0], [0.0, 5.638, 0.0], [0.0, 0.0, 60.48]], "symbols": "Cs Pt C C Cs Cs Pt C C Cs Cs Pt C C Cs Cs Pt C C Cs Cs Pt C C Cs Os P P Os P P Os P P Os P P Os P P Os P P Os P P Os P P Os P P Os P P Os P P Os P P Os P P Os P P Os P P Os P P", "substrate_atoms": 25, "positions_from_the_learned_potential_A": [[3.61, 2.84, 6.65], [0.29, 0.01, 8.21], [3.52, 0.01, 8.25], [2.26, 0.01, 8.22], [1.43, 2.82, 9.9], [3.76, 5.64, 11.47], [0.0, 2.82, 13.1], [3.23, 2.82, 13.1], [1.96, 2.82, 13.1], [1.44, 0.0, 14.72], [3.76, 2.82, 16.35], [0.0, 0.0, 17.98], [3.23, 0.0, 17.98], [1.96, 0.0, 17.98], [1.44, 2.82, 19.61], [3.76, 5.64, 21.23], [0.0, 2.82, 22.86], [3.23, 2.82, 22.86], [1.96, 2.82, 22.86], [1.44, 0.01, 24.52], [3.72, 2.86, 26.23], [5.19, 0.04, 27.69], [3.23, 0.04, 27.71], [1.96, 0.04, 27.69], [1.39, 2.84, 29.59], [0.89, 1.11, 53.82], [0.07, 4.65, 53.82], [1.72, 3.2, 53.83], [3.49, 3.93, 52.44], [2.62, 0.42, 52.52], [4.37, 1.79, 52.52], [0.89, 1.11, 50.98], [0.04, 4.62, 51.0], [1.75, 3.23, 51.0], [3.49, 3.93, 49.57], [2.63, 0.43, 49.56], [4.36, 1.79, 49.56], [0.9, 1.11, 48.11], [0.03, 4.61, 48.12], [1.76, 3.24, 48.11], [3.49, 3.93, 46.66], [2.63, 0.43, 46.66], [4.36, 1.79, 46.66], [0.9, 1.11, 45.2], [0.03, 4.61, 45.2], [1.76, 3.24, 45.2], [3.49, 3.93, 43.74], [2.63, 0.43, 43.74], [4.36, 1.79, 43.74], [0.9, 1.11, 42.28], [0.03, 4.61, 42.28], [1.76, 3.24, 42.28], [3.49, 3.93, 40.82], [2.63, 0.43, 40.82], [4.36, 1.79, 40.82], [0.9, 1.11, 39.36], [0.03, 4.61, 39.36], [1.76, 3.24, 39.36], [3.49, 3.93, 37.9], [2.63, 0.43, 37.9], [4.36, 1.79, 37.9], [0.9, 1.11, 36.44], [0.03, 4.61, 36.45], [1.76, 3.25, 36.46], [3.49, 3.93, 35.04], [2.64, 0.41, 35.01], [4.35, 1.8, 35.01], [0.9, 1.11, 33.57], [0.02, 4.61, 33.48], [1.78, 3.25, 33.49], [3.5, 3.93, 32.19], [2.66, 0.37, 32.19], [4.3, 1.84, 32.21]], "relaxed_positions_A": [[3.61, 2.84, 6.65], [0.29, 0.01, 8.21], [3.52, 0.01, 8.25], [2.26, 0.01, 8.22], [1.43, 2.82, 9.9], [3.76, 5.64, 11.47], [0.0, 2.82, 13.1], [3.23, 2.82, 13.1], [1.96, 2.82, 13.1], [1.44, 0.0, 14.72], [3.76, 2.82, 16.35], [0.0, 0.0, 17.98], [3.23, 0.0, 17.98], [1.96, 0.0, 17.98], [1.44, 2.82, 19.61], [3.76, 5.64, 21.23], [0.0, 2.82, 22.86], [3.23, 2.82, 22.86], [1.96, 2.82, 22.86], [1.43, -0.0, 24.48], [3.71, 2.81, 26.15], [5.15, -0.01, 27.71], [3.18, -0.01, 27.73], [1.91, -0.02, 27.71], [1.4, 2.77, 29.49], [0.91, 1.13, 53.87], [0.08, 4.66, 53.88], [1.74, 3.22, 53.88], [3.51, 3.94, 52.49], [2.63, 0.44, 52.58], [4.39, 1.81, 52.57], [0.91, 1.12, 51.04], [0.06, 4.64, 51.06], [1.77, 3.25, 51.06], [3.51, 3.94, 49.63], [2.64, 0.44, 49.62], [4.38, 1.8, 49.61], [0.91, 1.12, 48.17], [0.05, 4.62, 48.17], [1.77, 3.26, 48.17], [3.51, 3.95, 46.71], [2.65, 0.45, 46.71], [4.38, 1.81, 46.71], [0.91, 1.12, 45.25], [0.05, 4.62, 45.25], [1.77, 3.26, 45.25], [3.51, 3.95, 43.79], [2.65, 0.45, 43.79], [4.38, 1.81, 43.79], [0.91, 1.12, 42.33], [0.05, 4.62, 42.33], [1.77, 3.26, 42.33], [3.51, 3.95, 40.87], [2.65, 0.45, 40.87], [4.38, 1.81, 40.87], [0.91, 1.12, 39.41], [0.05, 4.62, 39.41], [1.77, 3.26, 39.41], [3.51, 3.95, 37.96], [2.65, 0.45, 37.95], [4.38, 1.81, 37.95], [0.91, 1.13, 36.47], [0.05, 4.64, 36.49], [1.78, 3.25, 36.49], [3.51, 3.94, 35.04], [2.64, 0.43, 35.02], [4.37, 1.82, 35.03], [0.91, 1.13, 33.54], [0.03, 4.64, 33.52], [1.8, 3.25, 33.5], [3.52, 3.96, 32.18], [2.67, 0.4, 32.14], [4.33, 1.85, 32.15]], "largest_force_eV_per_A": 0.026}, "notes_on_the_results": {"warnings": ["The slab of Cs₂PtC₂ carries a field, by which its levels are put 0.15 eV higher at the interface than in its middle. The values are less sure for that.", "Alone, the slab of OsP₂ has states deep in its gap, as a face that isn't fully reconstructed does. Its bare levels, the dipole and the work may therefore be far from a real surface's, and so may the line-up where the crystals hardly bond.", "The joined cell has next to no gap in r²SCAN, so the offsets depend on how the states there are filled."]}, "run_times": ["structure search with the learned potential PET-MAD and D3 (73 atoms): 111 s on 16 vCPUs (AMD EPYC).", "r²SCAN+rVV10 potentials and edges of a bulk crystal in our DFT code, 2 runs (5 to 6 atoms): 6 to 11 s each on 16 vCPUs (AMD EPYC).", "HSE06 band edges of a bulk crystal in our DFT code, 2 runs (5 to 6 atoms): 7 to 8 s each on 16 vCPUs (AMD EPYC).", "r²SCAN+rVV10 relaxation of a slab in our DFT code, 3 runs (25 to 73 atoms): 65 to 200 s each on 16 vCPUs (AMD EPYC, Intel Xeon).", "r²SCAN+rVV10 single point of a slab in our DFT code, 3 runs (25 to 73 atoms): 27 to 122 s each on 16 vCPUs (Intel Xeon)."]}